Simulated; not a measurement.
{"formula": "Ti6IrP2", "space_group": "P-62m", "property": "plasma frequency and Fermi velocity", "method": {"name": "r²SCAN", "program": "The DFT code and BoltzTraP2 26.3.1", "known_error": "In our tests on 28 metals, its plasma frequencies missed the measured ones by 13% in the median and were mostly too high, most of all in the magnets Fe and FeSn, at 1.7 and 2.6 times the measured."}, "notes": ["BoltzTraP2 interpolated the bands from 2226 irreducible k-points. The sums over the Fermi surface are at 300 K, without spin–orbit coupling, averaged over magnetic domains. The plasma frequency is Drude's, unscreened. All electrons are taken to have one mean free path λ, which isn't calculated. Correlations that make electrons heavier are left out.", "These are the figures of the magnetic order that is given, and can change much with that order."], "caution": "The crystal's structure or ground state is in some doubt; see the notes after the results.", "values": {"plasma_frequency_eV": 2.42, "rms_fermi_velocity_1e5_m_per_s": 2.19, "resistivity_times_mean_free_path_1e-16_ohm_m2": 20.5, "lowest_plasma_frequency_eV": 1.75, "highest_plasma_frequency_eV": 3.38, "resistivity_times_mean_free_path_along_best_axis_1e-16_ohm_m2": 11.9, "resistivity_times_mean_free_path_along_worst_axis_1e-16_ohm_m2": 32.2}, "structure": {"cell": {"a": 6.903, "c": 3.359}, "sites": [["Ti", "3f", 0.4171, 0, 0], ["Ti", "3g", 0.7329, 0, 0.5], ["Ir", "1a", 0, 0, 0], ["P", "2d", "1/3", "2/3", 0.5]], "relaxed_in": "r²SCAN", "starting_structure": "a guess, made by putting other elements into a structure that a learned potential had relaxed, and scaling its cell"}, "ground_state": {"method": "r²SCAN", "program": "dft", "energy_above_hull_meV_per_atom": 91, "magnetic_order": "antiferromagnetic"}, "notes_on_the_results": {"notes": ["The plasma frequency is 1.75 eV in the ab plane and 3.38 along c, with a root mean square of 2.42. On their own k-mesh, these sums have 0.72 states per eV and atom at the Fermi level.", "The resistivity times λ is 32.2 × 10⁻¹⁶ Ω m² in the ab plane and 11.9 along c, with a harmonic mean of 20.5.", "The remaining notes are on the crystal's structure and ground state.", "Only some starts reach its moments, and DFT often gives such a metal moments that the real one lacks, so this one's may not be real.", "In its magnetic order, a distortion strains the crystal by up to 0.2%, which is averaged out in the structure that is given."]}, "run_times": {"this_property": ["r²SCAN single point with band energies, 14 runs (18 atoms, 512 k-points, spin-polarised): from 68 s (bands at 48 k-points) to 3.0 min (bands at 320 k-points) on 16 vCPUs (AMD EPYC), summing to 34 min.", "BoltzTraP2, band interpolation and Boltzmann transport, 5 runs (18 atoms): from 6 s (20 bands, 48 irreducible k-points) to 37 s (22 bands, 2,226 irreducible k-points) on 4 vCPUs (AMD EPYC), summing to 70 s.", "Together these used 9.1 vCPU-hours."]}}